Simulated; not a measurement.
{"property": "local vibrational modes of a defect", "host": "wurtzite GaN", "formula": "GaN", "defect": "Si on a site of Ga paired with a vacancy of Ga", "symbol": "Si_Ga–v_Ga", "charge": "0", "space_group_of_the_host": "P6_3mc", "series": ["Local modes of Si on a site of Ga paired with another defect, in wurtzite GaN", "Local modes of Si_Ga–v_Ga in wurtzite GaN, by charge", "Local modes of Si_Ga–v_Ga(0) across hosts"], "method": "Every value is calculated by DFT, and not measured, in the plane-wave PAW program VASP 6.6.1, and is in the meta-GGA r²SCAN unless it's under another method's name. The cell has 72 sites, on the lattice of r²SCAN in our DFT code, with one mean-value k-point, a cutoff of 500 eV and the PAW files Ga_d_GW, N_GW_new and Si. Each run began with a rough one in PBEsol. The form and spin that it starts from were the lowest at this charge in HSE06, in a search of many sites, shapes and spins in our DFT code, on an earlier build, in which this charge is stable for some Fermi levels. That leaves out states whose carrier spreads into the host's bands. Such a search misses a lower form in about 4% of cases. r²SCAN relaxed that start, and moved the light atom (Si#1) by ±0.02 Å along three axes. The other force constants began as the perfect supercell's in r²SCAN, with guessed springs for new bonds. Those that a local mode needs were then calculated, by further moves along it, until at least 95% of it lay along calculated moves. That analysis is by our own code. To compare methods, the screened hybrid HSE06 and the GGAs PBEsol and RPBE were each set to relax the defect in that cell, and to move it there along the highest of those modes, up to three (only the highest of a degenerate set), allowing for a small change in their shape. All keep that one lattice. Each method's own would change its values. There is no dispersion term, spin–orbit coupling, temperature or zero-point expansion of the lattice.", "lab_check": "For modes of heavier atoms, r²SCAN passed a check against 45 measured lines in semiconductors, with none in an oxide. It found no mode for one. Its harmonic values of the rest were 2.0% off on average and 9% at worst, and its changes between defects in one host were 8% off, with the right sign in 269 of the 270 that were over 3%. HSE06 was about 2% off, and PBEsol and RPBE 3 to 4% too low. Over both H and heavier atoms, 45 isotope shifts were 4.6% off. Most of the measured lines were read in abstracts, reviews and tables, and no mode in a gap of the host's bands was among them.", "known_error": "In 95 defects in oxides, nitrides and other crystals with wide gaps, a cell of about twice this size changed local modes by 0.5% on average and 2.6% at most, but for one that relaxed otherwise. A 2×2×2 k-mesh changed those of about 120 defects by 0.2% on average and 3% at most. Harder PAW files at 950 eV changed 115 defects' modes by 0.5% on average and 7% at most. Moving every atom changed three defects' by at most 0.2%. A mode near a band's edge can count as local in one cell and not in another, and one can be missed if it's weakly localised, above all in a gap, or if it lies mostly on a displaced neighbour. Under 1,000 cm⁻¹ HSE06's values, which come from its forces, are now and then rough. ", "definitions": "A local mode here lies outside the perfect crystal's phonon bands (over 1% above their top, or in a gap and 2.5% clear of them), and has at least 30% of its kinetic energy on the light atoms and their neighbours. The defect's other atoms may have modes of their own, which are given apart, and only where they were calculated and lie over 2% above the bands. The point group is that of the atoms within about 3 Å of the defect, to 0.05 Å. Modes that it makes degenerate are given as one, at their mean, since the cell's shape and its k-points can split them, and can lower the point group too. Wavenumbers are harmonic unless they're called anharmonic, and are for each element's commonest isotope. Whether a mode shows in infrared absorption or Raman scattering isn't calculated. A light atom's force constants and own wavenumbers are with every other atom held, along its three principal axes, and aren't lines of a spectrum. Its quartiles are those of the wavenumbers among which its kinetic energy along that axis is shared once all atoms move. Inside the host's bands these are rough, since they rest mostly on the perfect crystal's force constants, and are no sharp lines. A small v is a vacancy.", "notes": ["In the search another spin lay within about 0.1 eV, so its spin is undecided.", "In the run with a net spin of 0 μB the energy stopped changing before the density was self-consistent, so that energy is rough."], "structure_in_r²SCAN": {"shape": "One Si lies on a 4-fold site of Ga, with 4 N at 1.70 to 1.80 Å. A 4-fold site of Ga is empty, 3.19 Å from the Si.", "point_group": "C1", "atoms_Å": {"Si#1": "0.000 0.000 0.000", "N#2": "-1.305 -0.898 -0.604", "N#3": "0.011 1.705 -0.566", "N#4": "1.517 -0.791 -0.557", "N#5": "0.013 0.037 1.803", "N#6": "-3.222 1.975 -0.635", "Ga#7": "-1.563 -2.681 0.017", "Ga#8": "-1.579 -0.865 -2.497", "N#9": "-4.959 -0.954 -0.673", "N#10": "-3.200 0.048 2.178"}, "largest_force_left_eV/Å": 0.009}, "electrons_in_r²SCAN": {"net_spin_μB": 2, "moments_in_the_atoms'_spheres_μB": {"N#6": 0.26, "N#9": 0.5, "N#10": 0.54}, "least_gap_within_one_spin_at_the_k_point_eV": 0.55, "energies_of_other_net_spins_above_it_unrelaxed_eV": {"0 μB, with every electron paired (opposed spins weren't tried, and may lie lower)": 0.84, "4 μB": 3.07}}, "top_of_the_host's_phonon_bands_in_r²SCAN": "742 cm⁻¹, from the force constants of a perfect cell of 156 sites. Those lack the long-range field of the longest longitudinal optical waves, which may lie higher, or in a gap. Without that field a gap among the optical bands can also close, and a mode in it then isn't listed.", "local_modes": [{"r²SCAN_wavenumber_cm⁻¹": 926, "degeneracy": 1, "lies": "25% above the host's phonon bands", "motion": "It mainly stretches N#2–Si#1.", "shares_of_its_kinetic_energy": {"N#2": 0.72, "Si#1": 0.24}, "moves_for_a_longest_of_1": {"Si#1": "0.31 0.23 0.15", "N#2": "-0.69 -0.61 -0.39"}, "changes_of_bonds_with_those_moves": {"Si#1–N#2": 1.4, "Si#1–N#3": -0.16, "Si#1–N#5": -0.14}, "direction_of_Si#1's_move": "69° from the c axis", "isotopes_in_r²SCAN": [{"change": "³⁰Si in place of ²⁸Si at Si#1", "wavenumber_cm⁻¹": 919, "shift_cm⁻¹": -7.4}, {"change": "¹⁵N in place of ¹⁴N at N#2", "wavenumber_cm⁻¹": 904, "shift_cm⁻¹": -22.4}], "by_method_cm⁻¹": {"r²SCAN": 926, "HSE06": 930, "PBEsol": 909, "RPBE": 914}, "methods'_range_as_%_of_their_mean": 2.3}, {"r²SCAN_wavenumber_cm⁻¹": 762, "degeneracy": 1, "lies": "3% above the host's phonon bands, but so near them that the longest longitudinal optical waves, which the cell lacks, may reach it", "motion": "It's mostly a motion of other atoms, with under a tenth of its kinetic energy on Si#1.", "shares_of_its_kinetic_energy": {"N#4": 0.38, "N#5": 0.15, "N#3": 0.11, "N#6": 0.08, "Si#1": 0.08}, "moves_for_a_longest_of_1": {"Si#1": "-0.31 -0.02 -0.08", "N#2": "-0.11 -0.19 0.00", "N#3": "0.14 0.50 -0.11", "N#4": "0.94 -0.28 -0.18", "N#5": "0.09 0.01 0.63", "N#6": "-0.46 0.07 0.07", "Ga#7": "0.00 0.05 -0.02", "N#9": "-0.09 0.11 0.03", "N#10": "-0.11 0.06 0.03"}, "changes_of_bonds_with_those_moves": {"Si#1–N#3": 0.51, "Si#1–N#4": 1.2, "Si#1–N#5": 0.71}, "isotopes_in_r²SCAN": [{"change": "³⁰Si in place of ²⁸Si at Si#1", "wavenumber_cm⁻¹": 760, "shift_cm⁻¹": -2.0}, {"change": "¹⁵N in place of ¹⁴N at N#4", "wavenumber_cm⁻¹": 756, "shift_cm⁻¹": -5.8}], "by_method_cm⁻¹": {"r²SCAN": 762, "HSE06": 767, "PBEsol": 739, "RPBE": 752}, "methods'_range_as_%_of_their_mean": 3.7}, {"r²SCAN_wavenumber_cm⁻¹": 757, "degeneracy": 1, "lies": "2% above the host's phonon bands, but so near them that the longest longitudinal optical waves, which the cell lacks, may reach it", "motion": "It mainly stretches N#3–Si#1.", "shares_of_its_kinetic_energy": {"N#3": 0.4, "Si#1": 0.15, "N#6": 0.15}, "moves_for_a_longest_of_1": {"Si#1": "0.06 -0.40 0.15", "N#2": "-0.08 0.01 -0.16", "N#3": "-0.01 0.94 -0.34", "N#4": "-0.06 0.09 -0.04", "N#5": "-0.04 0.12 0.03", "N#6": "0.61 -0.02 -0.04", "N#9": "0.06 -0.13 0.01"}, "changes_of_bonds_with_those_moves": {"Si#1–N#3": 1.43, "Si#1–N#4": -0.26, "Si#1–N#5": -0.11}, "isotopes_in_r²SCAN": [{"change": "³⁰Si in place of ²⁸Si at Si#1", "wavenumber_cm⁻¹": 753, "shift_cm⁻¹": -3.4}, {"change": "¹⁵N in place of ¹⁴N at N#3", "no_value": "It then mixes with other modes, or no longer counts as local."}], "by_method_cm⁻¹": {"r²SCAN": 757, "HSE06": 774, "PBEsol": 730, "RPBE": 748}, "methods'_range_as_%_of_their_mean": 5.8}, {"r²SCAN_wavenumber_cm⁻¹": 751, "degeneracy": 1, "lies": "1% above the host's phonon bands, but so near them that the longest longitudinal optical waves, which the cell lacks, may reach it", "shares_of_its_kinetic_energy": {"N#5": 0.23, "Si#1": 0.17, "N#4": 0.16, "N#6": 0.03, "N#10": 0.03}, "moves_for_a_longest_of_1": {"Si#1": "0.28 -0.16 -0.50", "N#2": "-0.03 -0.20 0.21", "N#3": "0.00 0.22 0.08", "N#4": "-0.75 0.21 0.31", "N#5": "-0.09 0.03 1.00", "N#6": "-0.35 0.03 0.03", "N#9": "-0.03 0.05 -0.03", "N#10": "0.33 -0.07 -0.02"}, "changes_of_bonds_with_those_moves": {"Si#1–N#3": 0.18, "Si#1–N#4": -1.28, "Si#1–N#5": 1.5}, "isotopes_in_r²SCAN": [{"change": "³⁰Si in place of ²⁸Si at Si#1", "no_value": "It then mixes with other modes, or no longer counts as local."}]}, {"r²SCAN_wavenumber_cm⁻¹": 452, "degeneracy": 1, "lies": "in the gap between the host's phonon bands, from 342 to 538 cm⁻¹", "shares_of_its_kinetic_energy": {"N#2": 0.36, "Si#1": 0.22, "N#3": 0.1, "N#5": 0.07, "Ga#7": 0.07, "Ga#8": 0.06, "N#4": 0.03}, "moves_for_a_longest_of_1": {"Si#1": "0.54 0.14 -0.01", "N#2": "-0.42 0.72 0.55", "N#3": "0.49 0.16 -0.03", "N#4": "0.21 -0.15 -0.15", "N#5": "0.42 0.09 0.06", "N#6": "0.02 -0.12 0.05", "Ga#7": "-0.02 -0.19 0.02", "Ga#8": "-0.01 -0.03 -0.18", "N#10": "0.02 0.01 -0.05"}, "changes_of_bonds_with_those_moves": {"Si#1–N#2": 0.23, "Si#1–N#4": -0.1}, "direction_of_Si#1's_move": "89° from the c axis", "isotopes_in_r²SCAN": [{"change": "³⁰Si in place of ²⁸Si at Si#1", "wavenumber_cm⁻¹": 449, "shift_cm⁻¹": -3.4}, {"change": "¹⁵N in place of ¹⁴N at N#2", "wavenumber_cm⁻¹": 447, "shift_cm⁻¹": -5.5}]}, {"r²SCAN_wavenumber_cm⁻¹": 412, "degeneracy": 1, "lies": "in the gap between the host's phonon bands, from 342 to 538 cm⁻¹", "shares_of_its_kinetic_energy": {"Si#1": 0.44, "N#3": 0.1, "N#4": 0.09, "N#5": 0.06, "N#2": 0.05, "Ga#7": 0.03}, "moves_for_a_longest_of_1": {"Si#1": "-0.17 0.92 0.36", "N#2": "0.48 0.08 0.01", "N#3": "-0.16 0.64 0.10", "N#4": "-0.17 0.59 0.24", "N#5": "-0.11 0.41 0.28", "N#6": "0.02 0.06 -0.02", "Ga#7": "-0.08 -0.15 0.03", "Ga#8": "-0.05 -0.02 -0.09", "N#10": "0.00 -0.02 -0.06"}, "changes_of_bonds_with_those_moves": {"Si#1–N#3": -0.18, "Si#1–N#4": 0.19}, "direction_of_Si#1's_move": "69° from the c axis", "isotopes_in_r²SCAN": [{"change": "³⁰Si in place of ²⁸Si at Si#1", "wavenumber_cm⁻¹": 406, "shift_cm⁻¹": -6.3}]}, {"r²SCAN_wavenumber_cm⁻¹": 407, "degeneracy": 1, "lies": "in the gap between the host's phonon bands, from 342 to 538 cm⁻¹", "shares_of_its_kinetic_energy": {"Si#1": 0.43, "N#5": 0.11, "N#3": 0.08, "N#4": 0.04, "Ga#8": 0.03, "N#6": 0.03}, "moves_for_a_longest_of_1": {"Si#1": "-0.01 0.36 -0.93", "N#2": "-0.06 0.03 -0.26", "N#3": "-0.05 0.34 -0.50", "N#4": "0.03 0.15 -0.42", "N#5": "-0.01 0.14 -0.69", "N#6": "0.04 0.34 -0.11", "Ga#7": "-0.01 -0.06 0.01", "Ga#8": "0.07 0.03 0.16", "N#10": "-0.05 0.00 -0.12"}, "changes_of_bonds_with_those_moves": {"Si#1–N#3": -0.15, "Si#1–N#5": 0.24}, "direction_of_Si#1's_move": "21° from the c axis", "isotopes_in_r²SCAN": [{"change": "³⁰Si in place of ²⁸Si at Si#1", "wavenumber_cm⁻¹": 402, "shift_cm⁻¹": -5.4}]}], "light_atoms_in_r²SCAN": [{"atom": "Si#1", "neighbours_Å": {"N#2": 1.696, "N#3": 1.796, "N#4": 1.8, "N#5": 1.804}, "principal_axes": [{"axis": "-0.71 -0.60 -0.36", "force_constant_eV/Å²": 38.2, "own_wavenumber_cm⁻¹": 609, "quartiles_cm⁻¹": [340, 450, 760]}, {"axis": "0.18 -0.66 0.73", "force_constant_eV/Å²": 27.5, "own_wavenumber_cm⁻¹": 517, "quartiles_cm⁻¹": [410, 410, 650]}, {"axis": "-0.68 0.46 0.58", "force_constant_eV/Å²": 26.1, "own_wavenumber_cm⁻¹": 504, "quartiles_cm⁻¹": [340, 410, 610]}]}], "bonds_by_method_Å": {"Si#1–N#2": {"r²SCAN": 1.696, "HSE06": 1.697, "PBEsol": 1.703, "RPBE": 1.701}}, "host_crystal": {"primitive_cell_Å": ["3.1839 0.0000 0.0000", "-1.5920 2.7574 0.0000", "0.0000 0.0000 5.1846"], "supercell_matrices": {"72 sites": [[-2, 1, 1], [2, -1, 1], [3, 3, 1]]}}, "run_times": ["r²SCAN relaxation, force constants and local modes, in VASP, in the small cell (71 atoms): 12,454 s on 16 vCPUs (AMD EPYC).", "HSE06 relaxation and displacements, in VASP, in the small cell (71 atoms): 6,641 s on 32 vCPUs (Intel Xeon).", "PBEsol relaxation and displacements, in VASP, in the small cell (71 atoms): 1,778 s on 16 vCPUs (AMD EPYC).", "RPBE relaxation and displacements, in VASP, in the small cell (71 atoms): 1,412 s on 16 vCPUs (AMD EPYC).", "r²SCAN single point at another spin, in VASP, in the small cell, 2 runs (71 atoms): 174 to 190 s each on 16 vCPUs (AMD EPYC, Intel Xeon)."]}